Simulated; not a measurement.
{"material": "F-43m TiCoSb(100) on Fd-3m Si(100)", "family": "junctions of semiconductors and insulators", "design": {"substrate": "Si", "film": "TiCoSb", "fit": 1}, "method": "One abrupt interface between two stoichiometric slabs in vacuum, at 0 K, with the film strained to the substrate. Indices are on the axes of each space group's standard setting. Each crystal was relaxed beforehand in r²SCAN+rVV10 in VASP. The learned potential PET-MAD ranked its faces and endings, and with D3 chose the arrangement, and but for magnetic metals and some other magnets set the film's thinning and inner displacements and each slab's far face, which DFT holds as they are. r²SCAN+rVV10 in our DFT code (PAW, 480 eV, dipole correction) relaxed up to 6 Å on each side of the interface, and the same atoms of each slab alone, for up to three pairs of endings. The values are those of the pair with the highest work of separation less the cost of its two cuts, which is the potential's less what the bare slabs gain in DFT. Band edges are those of the unstrained bulk crystals in HSE06, plus any spin–orbit shift from r²SCAN in VASP, lined up by the atoms' potentials in each slab's middle, and followed to the interface along any field there.", "check_against_measurements": {"summary": "The valence offsets were compared with published measurements on 103 pairs, whatever face was measured, and the conduction offsets on 40, many of them derived from measured gaps. They were 0.91 and 0.93 eV off (root mean square). Half of the valence offsets were within 0.38 eV, but 19 missed by over 1 eV, and the worst by 3.9 eV. Sorted afterwards, those with a face that is said to be made neutral by a partly filled plane, or with a warning of a field, did no better than predicting no change, and those with a gap of over 6 eV were about 1.2 eV off. The work and the dipole are unchecked. About a fifth of the library was added after this comparison: most of its magnets, ordered alloys and semimetals, every crystal of over 24 atoms, and those with Pr, Nd or a noble gas.", "properties": {"valence offset": {"bar": "missed, with a mean error in a change of 0.92 eV, against a bar of 0.35 and 1.76 for predicting no change", "least_change_taken_as_resolved": "0.95 eV"}, "conduction offset": {"bar": "missed, with a mean error in a change of 0.70 eV, against a bar of 0.35 and 1.42 for predicting no change", "least_change_taken_as_resolved": "0.95 eV"}}}, "known_limit": "Our DFT code often warns that a k-mesh, which is shifted off Γ, lacks the crystal's symmetry. For 107 bulk crystals with that warning, the HSE06 gaps were within 0.1 eV of VASP's. Its effect on the slabs is untested.", "warnings": ["Nothing tests how far the two crystals would react in time, or whether this interface could be grown. Other faces, endings or oxygen contents can give very different values."], "caution": "Some of these results are doubtful; see the notes after them.", "substrate": {"formula": "Si", "space_group": "Fd-3m", "lattice_lengths_A": [5.431, 5.431, 5.431], "face": "(100)", "cells_in_the_ending": 1, "outer_planes_before_relaxing": "Si, Si at 1.4 Å, Si at 2.7 Å", "hse06_gap_eV": 1.12, "r2scan_rvv10_gap_without_spin_orbit_coupling_eV": 0.72, "spin_orbit_coupling_included": false, "bare_ionisation_energy_eV": 5.25, "bare_electron_affinity_eV": 4.13}, "film": {"formula": "TiCoSb", "space_group": "F-43m", "lattice_lengths_A": [5.84, 5.84, 5.84], "face": "(100)", "cells_in_the_ending": 2, "outer_planes_before_relaxing": "Co, Ti₂Sb₂ at 1.5 Å, Co₂ at 2.9 Å", "on_the_relaxed_bare_face": "each element's outermost atom lies at a depth of 0.0 Å for Co, 0.9 Å for Sb and 1.1 Å for Ti", "note": "The lattice lengths are the unstrained crystal's, and the bare levels the strained film's.", "hse06_gap_eV": 1.4, "r2scan_rvv10_gap_without_spin_orbit_coupling_eV": 1.21, "spin_orbit_coupling_included": true, "bare_ionisation_energy_eV": 4.78, "bare_electron_affinity_eV": 3.38}, "fit": "4 cells of TiCoSb(100) on 5 of Si(100), with [011] along [01-3], in 73.7 Å² and 191 atoms; the film is strained by +4.0% and +4.0% in the plane and −1.7% along its normal", "values": {"valence_offset_eV": -0.43, "conduction_offset_eV": -0.15, "work_of_separation_J_per_m2": 2.42, "shortest_distance_across_A": 2.22, "interface_dipole_eV": -0.9, "alignment": "between types I and II, as the two conduction edges are nearly level"}, "standard_errors": {}, "definitions": {"valence_offset_eV": "The film's valence edge less the substrate's.", "conduction_offset_eV": "The film's conduction edge less the substrate's.", "work_of_separation_J_per_m2": "The energy to part the interface into two relaxed slabs, with the film still strained.", "shortest_distance_across_A": "The shortest distance between an atom of the substrate and one of the film.", "interface_dipole_eV": "How far joining raises the film's levels against the substrate's, from where a common vacuum level puts them."}, "search": ["the learned potential PET-MAD, with D3's dispersion, relaxed 32 placings, and has a work of separation of 2.45 J/m² for this one", "Si ends, before relaxing and in one cell of its face, in Si, Si at 1.4 Å, Si at 2.7 Å", "TiCoSb(100) is made neutral by a partly filled outer plane, and ends, before relaxing and in 2 cells of its face, in Co, Ti₂Sb₂ at 1.5 Å, Co₂ at 2.9 Å", "the far face of Si, away from the interface, is capped with hydrogen, which the count of atoms includes"], "other_endings": [], "bonding": "shortest distance across 2.22 Å (Co–Si, the film's atom first); contacts within 1.17 times their covalent radii and 0.7 Å of both atoms' shortest: Co–Si 6.8 per nm² at 2.22–2.36 Å, Ti–Si 4.1 per nm² at 2.54–2.84 Å, Sb–Si 1.4 per nm² at 2.64 Å", "structure": {"cell_A": [[3.84, 7.681, 0.0], [-7.681, 3.84, 0.0], [0.0, 0.0, 60.48]], "symbols": "Si Si Si Si Si Si Si Si Si Si Si Si Si Si Si Si Si H H Si Si Si Si Si Si Si Si Si Si Si Si Si Si Si Si Si H H Si Si Si Si Si Si Si Si Si Si Si Si Si Si Si Si Si H H Si Si Si Si Si Si Si Si Si Si Si Si Si Si Si Si Si H H Si Si Si Si Si Si Si Si Si Si Si Si Si Si Si Si Si H H Co Ti Sb Ti Sb Co Co Ti Sb Ti Sb Co Co Ti Sb Ti Sb Co Co Ti Sb Ti Sb Co Co Ti Sb Ti Sb Co Co Ti Sb Ti Sb Co Co Ti Sb Ti Sb Co Co Ti Sb Ti Sb Co Co Ti Sb Ti Sb Co Co Ti Sb Ti Sb Co Co Ti Sb Ti Sb Co Co Ti Sb Ti Sb Co Co Ti Sb Ti Sb Co Co Ti Sb Ti Sb Co Co Ti Sb Ti Sb Co Co Ti Sb Ti Sb Co", "substrate_atoms": 95, "positions_from_the_learned_potential_A": [[-1.92, 6.06, 8.38], [-3.84, 5.74, 9.67], [-3.84, 3.82, 11.03], [-1.92, 3.84, 12.38], [-1.92, 5.76, 13.74], [-3.84, 5.76, 15.1], [-3.84, 3.84, 16.45], [-1.92, 3.84, 17.81], [-1.92, 5.76, 19.17], [-3.84, 5.76, 20.53], [-3.84, 3.84, 21.88], [-1.92, 3.84, 23.24], [-1.92, 5.76, 24.6], [-3.85, 5.68, 25.99], [-3.85, 3.73, 27.41], [-1.82, 3.76, 28.65], [-2.52, 5.66, 29.79], [-1.93, 7.53, 8.16], [-1.92, 5.5, 7.01], [-1.92, 9.9, 8.38], [-3.84, 9.58, 9.67], [-3.84, 7.66, 11.03], [-1.92, 7.68, 12.38], [-1.92, 9.6, 13.74], [-3.84, 9.6, 15.1], [-3.84, 7.68, 16.45], [-1.92, 7.68, 17.81], [-1.92, 9.6, 19.17], [-3.84, 9.6, 20.53], [-3.84, 7.68, 21.88], [-1.92, 7.68, 23.24], [-1.92, 9.6, 24.6], [-3.84, 9.58, 25.93], [-3.84, 7.65, 27.27], [-1.97, 7.67, 28.72], [-2.7, 9.49, 30.07], [-5.77, 3.69, 8.16], [-1.92, 9.34, 7.01], [-5.76, 6.06, 8.38], [-0.0, 1.9, 9.67], [-3.84, 11.5, 11.03], [-5.76, 3.84, 12.38], [-5.76, 5.76, 13.74], [0.0, 1.92, 15.1], [0.0, 0.0, 16.45], [-5.76, 3.84, 17.81], [-5.76, 5.76, 19.17], [0.0, 1.92, 20.53], [-7.68, 3.84, 21.88], [-5.76, 3.84, 23.24], [-5.76, 5.76, 24.6], [0.01, 1.95, 25.95], [-3.84, 11.51, 27.26], [-5.84, 3.7, 28.72], [-6.06, 5.77, 29.81], [-5.77, 7.53, 8.16], [-5.76, 5.5, 7.01], [1.92, 6.06, 8.38], [-0.0, 5.74, 9.67], [0.0, 3.82, 11.03], [1.92, 3.84, 12.38], [1.92, 5.76, 13.74], [0.0, 5.76, 15.1], [-0.0, 3.84, 16.45], [1.92, 3.84, 17.81], [1.92, 5.76, 19.17], [0.0, 5.76, 20.53], [0.0, 3.84, 21.88], [-5.76, 7.68, 23.24], [1.92, 5.76, 24.6], [0.0, 5.85, 25.94], [0.02, 3.94, 27.24], [1.92, 3.93, 28.61], [2.51, 5.8, 29.97], [1.91, 7.53, 8.16], [1.92, 5.5, 7.01], [-1.92, 2.22, 8.38], [-0.0, 9.58, 9.67], [0.0, 7.66, 11.03], [1.92, 7.68, 12.38], [-1.92, 1.92, 13.74], [-3.84, 1.92, 15.1], [-0.0, 7.68, 16.45], [1.92, 7.68, 17.81], [-1.92, 1.92, 19.17], [-3.84, 1.92, 20.53], [0.0, 7.68, 21.88], [1.92, 7.68, 23.24], [-1.92, 1.92, 24.6], [-0.01, 9.57, 25.96], [0.01, 7.72, 27.4], [1.99, 7.77, 28.71], [-0.9, 1.98, 29.92], [-1.93, 3.69, 8.16], [-1.92, 1.66, 7.01], [-0.04, 4.31, 53.47], [-1.78, 5.18, 52.29], [0.99, 6.41, 52.53], [-0.24, 9.21, 52.29], [-1.1, 2.23, 52.53], [-1.01, 7.2, 50.97], [-4.85, 9.12, 50.97], [-1.01, 2.39, 49.59], [-0.05, 9.12, 49.52], [0.91, 6.24, 49.59], [-1.96, 5.27, 49.52], [-0.04, 4.32, 48.13], [1.88, 8.16, 48.13], [-1.96, 5.28, 46.69], [0.92, 6.24, 46.69], [-0.04, 9.12, 46.69], [-1.0, 2.4, 46.69], [-1.0, 7.2, 45.26], [-4.84, 9.12, 45.26], [-1.0, 2.4, 43.82], [-0.04, 9.12, 43.82], [0.92, 6.24, 43.82], [-1.96, 5.28, 43.82], [-0.04, 4.32, 42.39], [1.88, 8.16, 42.39], [-3.88, 11.04, 40.95], [0.92, 6.24, 40.95], [-0.04, 9.12, 40.95], [-1.0, 2.4, 40.95], [-1.0, 7.2, 39.52], [-4.84, 9.12, 39.52], [-1.0, 2.4, 38.08], [-0.04, 9.12, 38.08], [0.92, 6.24, 38.08], [-3.88, 11.04, 38.08], [-0.04, 4.32, 36.65], [1.88, 8.16, 36.65], [-3.88, 11.04, 35.27], [0.91, 6.25, 35.22], [-5.8, 7.19, 35.27], [-1.02, 2.4, 35.25], [-1.03, 7.19, 33.75], [-4.82, 9.12, 33.85], [-1.03, 2.27, 32.44], [-0.02, 9.01, 32.17], [0.99, 6.15, 32.37], [-3.83, 11.03, 32.44], [1.94, 7.84, 31.0], [-1.96, 10.07, 53.47], [-3.7, 10.94, 52.29], [-4.77, 4.49, 52.53], [1.68, 3.45, 52.29], [-3.02, 7.99, 52.53], [-6.77, 5.28, 50.97], [-2.93, 3.36, 50.97], [-2.93, 8.15, 49.59], [-5.81, 7.2, 49.52], [-4.85, 4.32, 49.59], [-3.88, 11.03, 49.52], [-1.96, 10.08, 48.13], [-3.88, 6.24, 48.13], [-3.88, 11.04, 46.69], [-4.84, 4.32, 46.69], [-5.8, 7.2, 46.69], [-2.92, 8.16, 46.69], [-6.77, 5.28, 45.26], [-2.92, 3.36, 45.26], [-2.92, 8.16, 43.82], [-5.8, 7.2, 43.82], [-4.84, 4.32, 43.82], [-3.88, 11.04, 43.82], [-1.96, 10.08, 42.39], [-3.88, 6.24, 42.39], [-1.96, 5.28, 40.95], [-4.84, 4.32, 40.95], [-5.8, 7.2, 40.95], [-2.92, 8.16, 40.95], [-6.77, 5.28, 39.52], [-2.92, 3.36, 39.52], [-2.92, 8.16, 38.08], [-5.8, 7.2, 38.08], [-4.84, 4.32, 38.08], [-1.96, 5.28, 38.08], [-1.96, 10.08, 36.65], [-3.88, 6.24, 36.65], [-1.97, 5.28, 35.21], [-4.83, 4.31, 35.2], [-0.04, 9.11, 35.16], [-2.91, 8.15, 35.23], [-6.79, 5.28, 33.87], [-2.92, 3.3, 33.72], [-3.0, 8.14, 32.36], [-5.92, 7.25, 32.44], [-4.86, 4.27, 32.29], [-1.92, 5.25, 32.32], [-4.21, 5.99, 31.18]], "relaxed_positions_A": [[-1.92, 6.06, 8.38], [-3.84, 5.74, 9.67], [-3.84, 3.82, 11.03], [-1.92, 3.84, 12.38], [-1.92, 5.76, 13.74], [-3.84, 5.76, 15.1], [-3.84, 3.84, 16.45], [-1.92, 3.84, 17.81], [-1.92, 5.76, 19.17], [-3.84, 5.76, 20.53], [-3.84, 3.84, 21.88], [-1.92, 3.84, 23.24], [-1.92, 5.76, 24.6], [-3.84, 5.67, 25.98], [-3.83, 3.72, 27.39], [-1.81, 3.73, 28.67], [-2.5, 5.62, 29.82], [-1.93, 7.53, 8.16], [-1.92, 5.5, 7.01], [-1.92, 9.9, 8.38], [-3.84, 9.58, 9.67], [-3.84, 7.66, 11.03], [-1.92, 7.68, 12.38], [-1.92, 9.6, 13.74], [-3.84, 9.6, 15.1], [-3.84, 7.68, 16.45], [-1.92, 7.68, 17.81], [-1.92, 9.6, 19.17], [-3.84, 9.6, 20.53], [-3.84, 7.68, 21.88], [-1.92, 7.68, 23.24], [-1.92, 9.6, 24.6], [-3.84, 9.57, 25.93], [-3.84, 7.64, 27.25], [-2.0, 7.66, 28.73], [-2.75, 9.51, 30.0], [-5.77, 3.69, 8.16], [-1.92, 9.34, 7.01], [-5.76, 6.06, 8.38], [-0.0, 1.9, 9.67], [-3.84, 11.5, 11.03], [-5.76, 3.84, 12.38], [-5.76, 5.76, 13.74], [0.0, 1.92, 15.1], [0.0, 0.0, 16.45], [-5.76, 3.84, 17.81], [-5.76, 5.76, 19.17], [0.0, 1.92, 20.53], [-7.68, 3.84, 21.88], [-5.76, 3.84, 23.24], [-5.76, 5.76, 24.6], [0.01, 1.94, 25.96], [-3.85, 11.5, 27.26], [-5.83, 3.7, 28.68], [-6.04, 5.76, 29.79], [-5.77, 7.53, 8.16], [-5.76, 5.5, 7.01], [1.92, 6.06, 8.38], [-0.0, 5.74, 9.67], [0.0, 3.82, 11.03], [1.92, 3.84, 12.38], [1.92, 5.76, 13.74], [0.0, 5.76, 15.1], [0.0, 3.84, 16.45], [1.92, 3.84, 17.81], [1.92, 5.76, 19.17], [0.0, 5.76, 20.53], [0.0, 3.84, 21.88], [-5.76, 7.68, 23.24], [1.92, 5.76, 24.6], [0.0, 5.84, 25.95], [0.03, 3.93, 27.25], [1.95, 3.94, 28.6], [2.5, 5.82, 29.98], [1.91, 7.53, 8.16], [1.92, 5.5, 7.01], [-1.92, 2.22, 8.38], [-0.0, 9.58, 9.67], [0.0, 7.66, 11.03], [1.92, 7.68, 12.38], [-1.92, 1.92, 13.74], [-3.84, 1.92, 15.1], [0.0, 7.68, 16.45], [1.92, 7.68, 17.81], [-1.92, 1.92, 19.17], [-3.84, 1.92, 20.53], [0.0, 7.68, 21.88], [1.92, 7.68, 23.24], [-1.92, 1.92, 24.6], [-0.01, 9.56, 25.96], [0.0, 7.72, 27.42], [1.99, 7.83, 28.73], [-0.85, 1.99, 29.96], [-1.93, 3.69, 8.16], [-1.92, 1.66, 7.01], [-0.03, 4.35, 53.51], [-1.77, 5.22, 52.33], [1.0, 6.45, 52.57], [-0.23, 9.25, 52.33], [-1.09, 2.27, 52.57], [-1.0, 7.24, 51.01], [-4.84, 9.16, 51.01], [-1.0, 2.43, 49.63], [-0.04, 9.16, 49.56], [0.92, 6.28, 49.63], [-1.95, 5.31, 49.56], [-0.04, 4.36, 48.16], [1.88, 8.2, 48.16], [-1.96, 5.32, 46.73], [0.92, 6.28, 46.73], [-0.04, 9.16, 46.73], [-1.0, 2.44, 46.73], [-1.0, 7.24, 45.3], [-4.84, 9.16, 45.3], [-1.0, 2.44, 43.86], [-0.04, 9.16, 43.86], [0.92, 6.28, 43.86], [-1.96, 5.32, 43.86], [-0.04, 4.36, 42.43], [1.88, 8.2, 42.43], [-3.88, 11.08, 40.99], [0.92, 6.28, 40.99], [-0.04, 9.16, 40.99], [-1.0, 2.44, 40.99], [-1.0, 7.24, 39.56], [-4.84, 9.16, 39.56], [-1.0, 2.44, 38.12], [-0.04, 9.16, 38.12], [0.92, 6.28, 38.12], [-3.88, 11.08, 38.12], [-0.04, 4.36, 36.69], [1.88, 8.2, 36.69], [-3.88, 11.08, 35.3], [0.91, 6.28, 35.25], [-5.79, 7.24, 35.29], [-1.01, 2.45, 35.28], [-1.02, 7.23, 33.8], [-4.8, 9.16, 33.88], [-1.07, 2.25, 32.47], [-0.04, 9.05, 32.21], [1.02, 6.19, 32.38], [-3.79, 11.07, 32.48], [1.97, 7.86, 31.05], [-1.95, 10.11, 53.51], [-3.69, 10.98, 52.33], [-4.76, 4.53, 52.57], [1.69, 3.49, 52.33], [-3.01, 8.03, 52.57], [-6.76, 5.32, 51.01], [-2.92, 3.4, 51.01], [-2.92, 8.19, 49.63], [-5.8, 7.24, 49.56], [-4.84, 4.36, 49.63], [-3.87, 11.07, 49.56], [-1.96, 10.12, 48.16], [-3.88, 6.28, 48.16], [-3.88, 11.08, 46.73], [-4.84, 4.36, 46.73], [-5.8, 7.24, 46.73], [-2.92, 8.2, 46.73], [-6.76, 5.32, 45.3], [-2.92, 3.4, 45.3], [-2.92, 8.2, 43.86], [-5.8, 7.24, 43.86], [-4.84, 4.36, 43.86], [-3.88, 11.08, 43.86], [-1.96, 10.12, 42.43], [-3.88, 6.28, 42.43], [-1.96, 5.32, 40.99], [-4.84, 4.36, 40.99], [-5.8, 7.24, 40.99], [-2.92, 8.2, 40.99], [-6.76, 5.32, 39.56], [-2.92, 3.4, 39.56], [-2.92, 8.2, 38.12], [-5.8, 7.24, 38.12], [-4.84, 4.36, 38.12], [-1.96, 5.32, 38.12], [-1.96, 10.12, 36.69], [-3.88, 6.28, 36.69], [-1.96, 5.32, 35.25], [-4.83, 4.34, 35.23], [-0.04, 9.15, 35.19], [-2.9, 8.19, 35.26], [-6.78, 5.32, 33.9], [-2.91, 3.35, 33.76], [-2.97, 8.24, 32.4], [-5.93, 7.29, 32.47], [-4.85, 4.33, 32.32], [-1.91, 5.3, 32.38], [-4.21, 6.05, 31.17]], "largest_force_eV_per_A": 0.038}, "notes_on_the_results": {"warnings": ["The slab of TiCoSb carries a field, by which its levels are put 0.12 eV higher at the interface than in its middle. The values are less sure for that.", "Alone, the slab of TiCoSb has states deep in its gap, as a face that isn't fully reconstructed does. Its bare levels, the dipole and the work may therefore be far from a real surface's, and so may the line-up where the crystals hardly bond.", "The joined cell has next to no gap in r²SCAN, so the offsets depend on how the states there are filled."]}, "run_times": ["structure search with the learned potential PET-MAD and D3 (191 atoms): 366 s on 16 vCPUs (AMD EPYC).", "r²SCAN+rVV10 potentials and edges of a bulk crystal in our DFT code, 2 runs (2 to 3 atoms): 5 to 10 s each on 16 vCPUs (Intel Xeon).", "HSE06 band edges of a bulk crystal in our DFT code, 2 runs (2 to 3 atoms): 6 to 9 s each on 16 vCPUs (AMD EPYC, Intel Xeon).", "r²SCAN+rVV10 relaxation of a slab in our DFT code, 3 runs (95 to 191 atoms): 139 to 593 s each on 16 vCPUs (AMD EPYC, Intel Xeon).", "r²SCAN+rVV10 single point of a slab in our DFT code, 3 runs (95 to 191 atoms): 58 to 654 s each on 16 vCPUs (AMD EPYC, Intel Xeon)."]}